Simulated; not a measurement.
{"property": "nucleation of a metal on a surface: a small cluster, flat against heaped", "metal": "Mo", "atoms": 3, "substrate": "bare monoclinic HfO₂(-111)", "series": ["Mo clusters on bare monoclinic HfO₂(-111), by the number of atoms", "Clusters of 3 atoms on bare monoclinic HfO₂(-111), by the metal", "Clusters of 3 Mo atoms, by the substrate"], "slab": "The slab was cut from the bulk crystal, with 3 trilayers, of which the lowest is held. Its back is bare and relaxed. Its cell has 108 atoms.", "method": "Plane-wave PAW DFT, with a dipole correction, a 2×2 k-mesh and 0.03 eV of Gaussian smearing, from which the energies are extrapolated to none. r²SCAN+rVV10 (cutoff 570 eV) chose the structures. PBEsol (510 eV) and rev-vdW-DF2 (510 eV) relaxed those again wherever they give a value, with no wider search. All are on r²SCAN+rVV10's lattice. In the DFT code each final energy had a search for lower electronic states with collinear spins, which doesn't try every magnetic order. There is no spin–orbit, zero-point or thermal term, and no vibrations were calculated. The free atom is in each method's lowest state, which needn't be the real atom's.", "search": "The learned potentials PET-MAD-S v1.6.0 and PET-OMat-S v1.0.0 (with D3) and a third one relaxed 370 random, grown and altered starts, and any that split or came within 4.3 Å of its periodic image was dropped. r²SCAN+rVV10 at 450 eV on a 1×1 k-mesh shifted off Γ began to relax 19 of their low structures, and went on with 6, of which 2 had the full settings. A potential also chose some of the relaxations' steps, but every structure here ends on DFT's own forces (at most 0.06 eV/Å, or 0.08 in the other relaxed methods).", "definitions": "A cluster is heaped if an atom sits on top of others, or stands over 1.2 Å above one and clearly further from the slab, so an upright one counts. Any other is called flat, and can be tilted, puckered or even three-dimensional. Either may be a saddle. One under which a bond of the slab has parted counts apart, as reacted. Reactions, alloying and defects weren't searched for. But for their difference, the energies are of the lower of flat and heaped, and a positive binding is a gain.", "known_errors": "This method missed our own marks against measurements. In r²SCAN+rVV10, dimers' binding on metals had a median error of 47% (0.09 eV; always guessing the measured median gives 34%), too strong in 6 of 14, with the right sign in 10 of 11 changes over 0.1 eV. Lone atoms' binding, nearly all on metals, had a median error of 26% (0.53 eV; always guessing the measured median gives 15%), too strong in 21 of 26, with the right sign in 48 of 62 changes over 0.1 eV. Whether the flat cluster of six is the lower gave the observed wetting in 50 of 59 pairs, and wrongly said 'wets' in 9 and 'does not wet' in 0, while guessing that metals alone are wetted gets 50. No nitride, silica or passivated face was among these. A search of twice the effort from another seed, on 25 random pairs of this sort, ended over 0.1 eV lower for 8 of 129 structures and as much higher for 1 (by at most 1.2 eV, or 11% of that one's binding against free atoms). It found 6 forms that the first hadn't, and missed 3. With a denser mesh (and a metal one layer thicker) or a wider sheet, the binding per atom of 12 clusters of four against free atoms moved by at most 0.09 eV (2%). Heaped less flat moved by at most 0.11 eV (10% of its mean size), but for one case whose new search missed the lowest heap, by 2.0 eV.", "doubts": ["Some of these results are doubtful; see the notes after them."], "note": "Its flat form's atoms differ in height by 1.0 Å, so that form isn't a level layer.", "energies_eV": {"binding per atom, against lone adatoms": {"r²SCAN+rVV10": 1.91, "PBEsol": 2.76, "rev-vdW-DF2": 2.52}, "binding of the last atom, against a lone adatom": {"r²SCAN+rVV10": 2.76, "PBEsol": 3.65, "rev-vdW-DF2": 3.3}, "energy per atom over the bulk metal": {"r²SCAN+rVV10": 2.89, "PBEsol": 2.93, "rev-vdW-DF2": 2.82}, "binding per atom, against free atoms": {"r²SCAN+rVV10": 3.09, "PBEsol": 4.19, "rev-vdW-DF2": 3.94}}, "agreement_on_the_sign": {"binding per atom, against lone adatoms": "all 3 methods agree"}, "structures_in_r²SCAN+rVV10": {"surface_cell_ang": [[11.87, 0.0], [-4.94, 11.03]], "flat": {"shape": "planar", "raised_atoms": 0, "distances_between_neighbours_ang": [2.16, 2.24, 2.87], "each_atom's_nearest_in_the_slab_ang": ["O 2.16, O 2.23", "O 2.09, O 2.16", "Hf 3.03, O 3.33, O 3.35"], "heights_over_the_clean_slab's_highest_atom_but_H_ang": [0.78, 0.79, 1.82], "largest_move_of_a_slab_atom_but_H_ang": 0.25, "bader_charge_e": 0.62, "atoms'_Hirshfeld_moments_muB": [-0.7, 0.7, 0.0], "moment_of_the_cell_muB": 0.0, "highest_filled_and_lowest_empty_level_on_the_mesh_from_the_vacuum_eV": [-4.0, -2.85], "binding_within_the_cluster_lifted_off_and_frozen_eV": 4.08, "binding_of_that_frozen_cluster_to_the_slab_eV": 5.2, "distance_to_its_periodic_image_ang": 9.8, "atoms_from_its_middle_ang": ["Mo 0.65 1.33 -0.35", "Mo 0.20 -1.51 -0.34", "Mo -0.85 0.18 0.69"], "nearest_slab_atoms_ang": ["O -0.47 -1.24 -2.30", "O 0.27 1.22 -2.47", "O -0.14 -3.52 -1.05", "O 0.47 3.43 -1.09", "Hf 1.58 -0.57 -2.45", "Hf 1.66 2.83 -2.69", "Hf -1.84 -2.88 -2.07", "Hf -1.72 0.58 -2.19", "O -2.91 -1.04 -1.64", "O 3.44 2.80 -1.56", "O 1.92 -2.62 -3.05"]}, "heaped": {"shape": "planar", "raised_atoms": 1, "distances_between_neighbours_ang": [2.15, 2.28, 2.39], "each_atom's_nearest_in_the_slab_ang": ["O 3.50", "O 2.09", "O 2.14"], "heights_over_the_clean_slab's_highest_atom_but_H_ang": [2.72, 1.33, 1.23], "largest_move_of_a_slab_atom_but_H_ang": 0.39, "bader_charge_e": 0.42, "atoms'_Hirshfeld_moments_muB": [0.9, -0.7, -0.3], "moment_of_the_cell_muB": 0.0, "highest_filled_and_lowest_empty_level_on_the_mesh_from_the_vacuum_eV": [-3.79, -3.1], "binding_within_the_cluster_lifted_off_and_frozen_eV": 4.06, "binding_of_that_frozen_cluster_to_the_slab_eV": 3.77, "distance_to_its_periodic_image_ang": 9.9, "atoms_from_its_middle_ang": ["Mo 0.82 0.35 0.96", "Mo -0.21 -1.30 -0.43", "Mo -0.60 0.95 -0.53"], "nearest_slab_atoms_ang": ["O 0.53 -2.24 -2.14", "O 0.43 1.81 -2.20", "O -2.39 2.48 -1.76", "Hf -1.46 -1.58 -3.07", "Hf -1.37 1.76 -3.36", "Hf 1.67 -0.14 -2.56"]}}, "lone_adatom": {"binding_against_the_free_atom_eV": {"r²SCAN+rVV10": 1.18, "PBEsol": 1.43, "rev-vdW-DF2": 1.43}, "in_r²SCAN+rVV10": {"each_atom's_nearest_in_the_slab_ang": ["O 1.99"], "heights_over_the_clean_slab's_highest_atom_but_H_ang": [1.19], "largest_move_of_a_slab_atom_but_H_ang": 0.34, "bader_charge_e": 0.29, "atoms'_Hirshfeld_moments_muB": [3.8], "moment_of_the_cell_muB": 4.0, "highest_filled_and_lowest_empty_level_on_the_mesh_from_the_vacuum_eV": [-3.96, -2.76]}}, "free_atom's_unpaired_electrons": {"r²SCAN+rVV10": 6.0, "PBEsol": 6.0, "rev-vdW-DF2": 6.0, "HSE06+D3(BJ)": 6.0}, "bulk_metal_cohesive_energy_eV": {"r²SCAN+rVV10": 5.99, "PBEsol": 7.12, "rev-vdW-DF2": 6.76}, "clean_slab_in_r²SCAN+rVV10": {"band_edges_from_the_vacuum_on_a_2x2_mesh_through_Gamma_eV": [-6.84, -2.35]}, "other_runs": "Those of the lone adatom, the clean slab and the other references are in this pair's record of two atoms, and each smaller cluster's in its own.", "notes_on_the_results": {"doubts": ["With 3 Mo, a heaped structure that was about 0.8 eV lower on the rough settings didn't keep that form as it was relaxed further. So the heaped one that is left lies high, and the energies that would rest on it are left out.", "With 1 Mo a reacted structure lies lower in r²SCAN+rVV10, so the intact ones that the energies use are only metastable."]}, "run_times": ["relaxations with a learned potential, and not DFT, 4 runs (111 atoms): 2 to 20 s each on one shared H100.", "search for a cluster's structures on the learned potential PET-MAD-S v1.6.0 (111 atoms): 865 s on 8 vCPUs (AMD EPYC).", "search for a cluster's structures on the learned potential PET-OMat-S v1.0.0 (111 atoms): 993 s on 8 vCPUs (AMD EPYC).", "r²SCAN+rVV10 points of a first look at a cluster, in the DFT code, 8 runs (111 atoms): 439 to 817 s each on 8 vCPUs (AMD EPYC).", "r²SCAN+rVV10 points of a first look at a cluster (first steps chosen on PET-OMat-S v1.0.0, corrected to them), in the DFT code, 5 runs (111 atoms): 392 to 1,178 s each on 8 vCPUs (AMD EPYC, Intel Xeon).", "r²SCAN+rVV10 points of a first look at a cluster (first steps chosen on PET-MAD-S v1.6.0, corrected to them), in the DFT code, 6 runs (111 atoms): 482 to 788 s each on 8 vCPUs (AMD EPYC).", "r²SCAN+rVV10 points that relax a cluster, in the DFT code, 4 runs (111 atoms): 568 to 1,968 s each on 8 vCPUs (AMD EPYC).", "r²SCAN+rVV10 points that relax a cluster (first steps chosen on PET-MAD-S v1.6.0, corrected to them), in the DFT code, 2 runs (111 atoms): 274 to 501 s each on 8 vCPUs (AMD EPYC).", "r²SCAN+rVV10 points that relax a cluster, with the search for lower states, in the DFT code, 2 runs (111 atoms): 1,082 to 1,535 s each on 16 vCPUs (AMD EPYC).", "PBEsol points that relax a cluster, with the search for lower states, in the DFT code, 2 runs (111 atoms): 578 to 698 s each on 16 vCPUs (AMD EPYC).", "rev-vdW-DF2 points that relax a cluster, with the search for lower states, in the DFT code, 2 runs (111 atoms): 598 to 780 s each on 16 vCPUs (AMD EPYC).", "r²SCAN+rVV10 single points of a cluster lifted off its slab, with the search for lower states, in the DFT code, 2 runs (3 atoms): 114 to 117 s each on 8 vCPUs (AMD EPYC)."]}